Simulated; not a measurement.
{"material": "amorphous Ge₁₈Si₁₃Ga₉Se₆₀", "family": "chalcogenide glasses", "design": {"Ge": 18, "As": 0, "Sb": 0, "Si": 13, "Ga": 9, "chalcogens": {"Se": 100}}, "nominal_atomic_percent": {"Ge": 18, "Si": 13, "Ga": 9, "Se": 60.0}, "method": "One small cell of this glass, which a learned potential quenched from the melt. r²SCAN-D3 in the DFT code relaxed the atoms without spin, in a cell whose volume the potential had set, and HSE06 was run on the result. A gap lies between a cell's highest filled and lowest empty levels at Γ. The gap without tail states leaves about four orbitals per hundred atoms out of each band. The formation energy is from the elements' crystals, with no correction. The quench is many orders of magnitude faster than any real melt's, and the glass has no hydrogen or pores, so a deposited film may be denser or lighter. This composition may crystallise or unmix when it is really melted. In tests r²SCAN-D3 lowered the potential's resting cells by 20 to 75 meV/atom, so the potential's structures are approximate.", "check_against_measurements": "None of these values has been checked against measurements.", "atoms_in_the_cell": {"Ga": 8, "Ge": 14, "Se": 48, "Si": 10}, "shows_crystalline_order": false, "formation_energy_ev_per_atom": -0.353, "r2scan_gap_ev": 1.215, "r2scan_gap_without_tail_states_ev": 1.903, "hse06_gap_ev": 1.579, "hse06_gap_without_tail_states_ev": 2.403, "relaxation": {"converged": true, "steps": 39, "energy_change_ev": -4.353, "largest_force_left_ev_per_angstrom": 0.043}, "structure_from_the_learned_potential": {"cubic_cell_side_angstrom": 13.215, "positions_angstrom": {"Ga": [[6.067, 9.712, 2.445], [11.895, 2.272, 4.021], [3.866, 12.707, 1.53], [3.001, 10.103, 0.161], [9.734, 7.926, 7.302], [12.436, 10.532, 13.079], [11.928, 5.279, 2.147], [0.247, 12.016, 2.326]], "Ge": [[9.217, 10.978, 0.253], [7.212, 9.496, 12.494], [8.426, 4.686, 8.981], [1.91, 4.162, 13.16], [2.0, 5.604, 3.497], [5.939, 10.074, 6.61], [3.412, 2.329, 10.382], [7.43, 5.617, 1.893], [10.979, 3.872, 5.953], [6.669, 7.517, 4.554], [5.264, 12.833, 10.674], [2.575, 1.003, 4.346], [11.293, 1.208, 12.489], [9.703, 12.025, 10.14]], "Se": [[5.407, 1.903, 11.546], [3.228, 4.267, 8.988], [0.053, 7.252, 2.827], [6.257, 1.541, 8.052], [8.975, 13.18, 12.324], [4.103, 5.116, 12.49], [7.732, 11.403, 5.559], [11.786, 0.346, 9.955], [0.896, 10.773, 9.208], [3.388, 7.868, 9.958], [10.379, 1.495, 2.194], [0.733, 5.53, 11.463], [9.86, 6.608, 9.477], [7.278, 7.758, 6.873], [12.056, 3.56, 8.117], [4.166, 12.485, 5.492], [1.58, 2.104, 11.825], [8.424, 4.249, 6.564], [4.793, 9.061, 4.462], [9.646, 4.996, 3.172], [8.115, 8.536, 2.967], [3.299, 1.674, 2.219], [10.635, 10.09, 11.544], [3.148, 0.302, 8.997], [0.018, 12.821, 13.204], [12.994, 7.498, 9.073], [8.329, 7.326, 12.696], [3.049, 2.65, 6.011], [0.231, 0.196, 4.369], [6.998, 1.723, 4.379], [11.102, 4.54, 0.004], [9.021, 2.739, 10.216], [2.477, 10.9, 2.463], [1.371, 5.678, 5.875], [0.469, 9.357, 5.757], [7.03, 9.303, 10.066], [7.469, 3.417, 0.716], [5.957, 5.372, 3.892], [3.407, 12.256, 12.36], [9.771, 0.806, 6.912], [10.644, 10.136, 7.595], [6.248, 12.169, 2.217], [5.051, 8.753, 0.43], [10.994, 6.541, 5.679], [0.364, 3.63, 2.826], [6.42, 5.528, 9.894], [11.778, 10.328, 2.163], [1.016, 8.871, 12.538]], "Si": [[4.231, 1.02, 7.08], [7.823, 7.215, 10.5], [9.616, 3.506, 1.409], [12.798, 9.433, 7.88], [10.6, 1.949, 8.766], [1.298, 8.768, 10.202], [13.124, 7.223, 5.155], [7.837, 1.99, 6.482], [6.308, 12.77, 4.489], [2.861, 5.753, 10.712]]}}, "structure_relaxed_by_dft": {"cubic_cell_side_angstrom": 13.215, "positions_angstrom": {"Ga": [[5.847, 9.895, 2.51], [0.186, 1.774, 4.88], [3.745, 13.057, 1.635], [2.982, 10.417, 0.139], [9.739, 8.042, 7.011], [12.227, 10.733, 13.102], [11.734, 4.552, 2.26], [13.178, 11.846, 2.575]], "Ge": [[8.744, 11.326, 0.246], [7.129, 9.484, 12.481], [8.378, 4.66, 8.877], [1.985, 4.398, 0.039], [1.803, 4.473, 2.627], [5.798, 10.077, 6.649], [3.333, 2.577, 10.363], [8.002, 5.516, 2.084], [12.102, 3.566, 6.108], [6.676, 7.637, 4.359], [5.619, 12.955, 10.762], [2.837, 1.793, 4.553], [11.906, 1.614, 12.852], [9.348, 12.08, 10.074]], "Se": [[5.441, 2.156, 11.318], [3.026, 4.575, 9.111], [13.09, 6.52, 2.651], [6.554, 1.135, 8.113], [7.874, 13.142, 11.947], [4.114, 5.367, 12.624], [7.627, 11.395, 5.659], [11.432, 0.283, 10.346], [1.105, 10.749, 8.613], [3.44, 8.049, 10.034], [10.162, 0.895, 1.266], [0.692, 5.823, 11.778], [9.712, 6.693, 9.235], [7.286, 7.916, 6.714], [12.469, 3.352, 8.564], [4.168, 12.869, 5.559], [1.743, 2.279, 12.097], [8.13, 4.245, 6.586], [4.674, 9.012, 4.468], [9.745, 3.88, 3.429], [7.997, 8.882, 2.842], [3.821, 2.097, 2.347], [10.319, 10.314, 11.68], [2.914, 0.826, 8.715], [0.129, 12.814, 0.298], [13.089, 7.528, 9.099], [8.128, 7.293, 12.615], [4.217, 3.245, 5.981], [12.936, 12.644, 4.755], [7.409, 1.635, 4.39], [10.732, 4.472, 0.088], [9.064, 2.889, 10.237], [2.454, 11.134, 2.445], [0.776, 5.213, 6.011], [0.479, 8.876, 5.456], [6.872, 9.354, 10.021], [7.209, 3.399, 0.93], [6.14, 5.482, 3.753], [3.704, 12.519, 12.505], [10.001, 0.907, 7.056], [10.768, 10.101, 7.567], [6.09, 12.328, 2.343], [4.901, 8.912, 0.476], [10.517, 6.734, 5.206], [0.063, 2.681, 2.447], [6.398, 5.524, 9.801], [11.807, 9.976, 2.072], [0.998, 9.334, 12.319]], "Si": [[4.501, 1.384, 7.183], [7.716, 7.277, 10.402], [9.37, 3.003, 1.284], [12.894, 9.253, 7.586], [10.761, 1.988, 8.977], [1.366, 8.975, 10.028], [12.8, 6.805, 4.988], [8.035, 1.963, 6.579], [6.339, 12.872, 4.609], [2.78, 5.981, 10.901]]}}, "run_times": ["a learned potential's quench at 0.5 K/ps in LAMMPS, 4 melts to a run, 4 runs (400 atoms): 5,814 to 6,224 s each on 4 vCPUs (AMD EPYC).", "a learned potential's quench of 6 small cells in LAMMPS (80 atoms): 208 s on 4 vCPUs (AMD EPYC).", "r²SCAN-D3 relaxation, 6 runs (76 to 84 atoms): 89 to 560 s each on 16 vCPUs (Intel Xeon).", "r²SCAN-D3 single point, 6 runs (76 to 84 atoms): 13 to 26 s each on 16 vCPUs (Intel Xeon).", "HSE06 single point, 6 runs (76 to 84 atoms): 42 to 75 s each on 16 vCPUs (Intel Xeon)."]}